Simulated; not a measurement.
{"property": "local vibrational modes of a defect", "host": "zinc-blende AlAs", "formula": "AlAs", "defect": "O on a site of As", "symbol": "O_As", "charge": "+1", "space_group_of_the_host": "F-43m", "series": ["Local modes of an atom on a site of As in zinc-blende AlAs", "Local modes of O_As in zinc-blende AlAs, by charge", "Local modes of O_As(+1) across hosts"], "method": "Every value is calculated by DFT, and not measured, in the plane-wave PAW program VASP 6.6.1, and is in the meta-GGA r²SCAN unless it's under another method's name. The cell has 64 sites, on the lattice of r²SCAN in our DFT code, with a shifted 2×2×2 k-mesh, a cutoff of 500 eV and the PAW files Al, As_GW and O_GW_new. Its charge has a uniform background, and its forces no correction for that. Each run began with a rough one in PBEsol, from neutral atoms, whose mismatch in charge can set off a BRMIX warning there. The form and spin that it starts from were the lowest at this charge in HSE06, in a search of many sites, shapes and spins in our DFT code, on an earlier build, in which this charge is stable for some Fermi levels. That leaves out states whose carrier spreads into the host's bands. Such a search misses a lower form in about 4% of cases. r²SCAN relaxed that start, and moved the light atom (O#1) by ±0.02 Å along three axes. The other force constants began as the perfect supercell's in r²SCAN, with guessed springs for new bonds. Those that a local mode needs were then calculated, by further moves along it, until at least 95% of it lay along calculated moves. That analysis is by our own code. To compare methods, r²SCAN, the screened hybrid HSE06 and the GGAs PBEsol and RPBE were each set to relax the defect in a cell of 64 sites with one k-point, and to move it there along the highest of those modes, up to three (only the highest of a degenerate set), allowing for a small change in their shape. All keep that one lattice. Each method's own would change its values. There is no dispersion term, spin–orbit coupling, temperature or zero-point expansion of the lattice.", "lab_check": "For modes of heavier atoms, r²SCAN passed a check against 45 measured lines in semiconductors, with none in an oxide. It found no mode for one. Its harmonic values of the rest were 2.0% off on average and 9% at worst, and its changes between defects in one host were 8% off, with the right sign in 269 of the 270 that were over 3%. HSE06 was about 2% off, and PBEsol and RPBE 3 to 4% too low. Over both H and heavier atoms, 45 isotope shifts were 4.6% off. Most of the measured lines were read in abstracts, reviews and tables, and no mode in a gap of the host's bands was among them.", "known_error": "No larger cell was tried in this host. In silicon, a cell of this size with this k-mesh mostly gave wavenumbers up to 3% lower than one of 216 sites, and another structure for H beside Pt or Ag. Harder PAW files at 950 eV changed 115 defects' modes by 0.5% on average and 7% at most. Moving every atom changed three defects' by at most 0.2%. A mode near a band's edge can count as local in one cell and not in another, and one can be missed if it's weakly localised, above all in a gap, or if it lies mostly on a displaced neighbour. Under 1,000 cm⁻¹ HSE06's values, which come from its forces, are now and then rough. ", "definitions": "A local mode here lies outside the perfect crystal's phonon bands (over 1% above their top, or in a gap and 2.5% clear of them), and has at least 30% of its kinetic energy on the light atoms and their neighbours. The defect's other atoms may have modes of their own, which are given apart, and only where they were calculated and lie over 2% above the bands. The point group is that of the atoms within about 3 Å of the defect, to 0.05 Å. Modes that it makes degenerate are given as one, at their mean, since the cell's shape and its k-points can split them, and can lower the point group too. Wavenumbers are harmonic unless they're called anharmonic, and are for each element's commonest isotope. Whether a mode shows in infrared absorption or Raman scattering isn't calculated. A light atom's force constants and own wavenumbers are with every other atom held, along its three principal axes, and aren't lines of a spectrum. Its quartiles are those of the wavenumbers among which its kinetic energy along that axis is shared once all atoms move. Inside the host's bands these are rough, since they rest mostly on the perfect crystal's force constants, and are no sharp lines. A small v is a vacancy.", "notes": ["In the search r²SCAN preferred a somewhat different structure, so in r²SCAN this one may be metastable."], "structure_in_r²SCAN": {"shape": "One O lies 0.59 Å from a 4-fold site of As, with 3 Al at 1.94 Å.", "point_group": "C3v", "atoms_Å": {"O#1": "0.000 0.000 0.000", "Al#2": "1.405 -0.942 0.941", "Al#3": "-0.942 -0.941 -1.405", "Al#4": "-0.942 1.405 0.941", "Al#5": "-3.882 -1.077 -4.529", "As#6": "0.290 -2.488 2.488", "As#7": "-2.489 -2.488 -0.292", "As#8": "-2.489 0.292 2.488", "As#9": "0.320 3.051 2.390", "Al#10": "-3.882 4.528 1.077", "As#11": "-2.392 3.051 -0.321"}, "largest_force_left_eV/Å": 0.004}, "electrons_in_r²SCAN": {"net_spin_μB": 0, "least_gap_within_one_spin_at_the_k_point_eV": 1.83, "energies_of_other_net_spins_above_it_unrelaxed_with_64_sites_and_one_k_point_eV": {"2 μB": 1.76}}, "top_of_the_host's_phonon_bands_in_r²SCAN": "404 cm⁻¹, from the force constants of a perfect cell of 216 sites. Those lack the long-range field of the longest longitudinal optical waves, which may lie higher, or in a gap. Without that field a gap among the optical bands can also close, and a mode in it then isn't listed.", "local_modes": [{"r²SCAN_wavenumber_cm⁻¹": 458, "degeneracy": 2, "split_in_this_cell_into_cm⁻¹": [459, 458], "lies": "14% above the host's phonon bands", "shares_of_its_kinetic_energy": {"O#1": 0.71, "Al#2": 0.07, "Al#4": 0.07, "Al#3": 0.06}, "isotopes_in_r²SCAN": [{"change": "¹⁸O in place of ¹⁶O at O#1", "wavenumber_cm⁻¹": 440, "shift_cm⁻¹": -17.9}], "by_method_with_64_sites_and_one_k_point_cm⁻¹": {"r²SCAN": 455, "HSE06": 452, "PBEsol": 452, "RPBE": 448}, "methods'_range_as_%_of_their_mean": 1.7}, {"r²SCAN_wavenumber_cm⁻¹": 411, "degeneracy": 1, "lies": "2% above the host's phonon bands, but so near them that the longest longitudinal optical waves, which the cell lacks, may reach it", "shares_of_its_kinetic_energy": {"Al#2": 0.2, "Al#4": 0.2, "O#1": 0.19, "Al#3": 0.19}, "moves_for_a_longest_of_1": {"O#1": "0.57 0.59 -0.58", "Al#2": "0.16 -0.55 0.55", "Al#3": "-0.53 -0.53 -0.18", "Al#4": "-0.54 0.17 0.54", "Al#5": "0.03 -0.18 -0.05", "As#6": "0.05 0.05 -0.05", "As#7": "0.05 0.05 -0.05", "As#8": "0.05 0.05 -0.05", "As#9": "0.03 -0.03 -0.04", "Al#10": "0.03 0.05 0.18"}, "changes_of_bonds_with_those_moves": {"O#1–Al#2": 0.8, "O#1–Al#4": 0.78, "O#1–Al#3": 0.79}, "isotopes_in_r²SCAN": [{"change": "¹⁸O in place of ¹⁶O at O#1", "no_value": "It then mixes with other modes, or no longer counts as local."}], "by_method_with_64_sites_and_one_k_point_cm⁻¹": {"r²SCAN": 412, "HSE06": 414, "PBEsol": 405, "RPBE": 405}, "methods'_range_as_%_of_their_mean": 2.1}, {"r²SCAN_wavenumber_cm⁻¹": 313, "degeneracy": "unclear, as this cell splits it from a partner, or mixes it with another mode, or its partner was missed", "lies": "in the gap between the host's phonon bands, from 217 to 329 cm⁻¹", "motion": "It's mostly a motion of other atoms, with under a tenth of its kinetic energy on O#1.", "shares_of_its_kinetic_energy": {"Al#4": 0.18, "Al#3": 0.15, "Al#5": 0.07, "Al#2": 0.07, "Al#10": 0.06}, "moves_for_a_longest_of_1": {"O#1": "-0.17 0.06 -0.11", "Al#2": "0.49 -0.37 0.15", "Al#3": "-0.42 0.75 0.31", "Al#4": "-0.59 -0.17 -0.79", "Al#5": "0.30 -0.39 0.40", "As#6": "0.04 0.03 -0.03", "As#9": "0.17 0.08 0.07", "Al#10": "0.15 -0.29 0.49", "As#11": "0.08 -0.05 0.12"}, "changes_of_bonds_with_those_moves": {"O#1–Al#2": 0.81, "O#1–Al#4": -0.3, "O#1–Al#3": -0.51}, "by_method_with_64_sites_and_one_k_point_cm⁻¹": {"r²SCAN": 312, "HSE06": 314, "PBEsol": 309, "RPBE": 314}, "methods'_range_as_%_of_their_mean": 1.7}, {"r²SCAN_wavenumber_cm⁻¹": 269, "degeneracy": 1, "lies": "in the gap between the host's phonon bands, from 217 to 329 cm⁻¹", "shares_of_its_kinetic_energy": {"O#1": 0.54, "As#7": 0.06, "As#8": 0.06, "As#6": 0.06, "Al#4": 0.06, "Al#3": 0.06, "Al#2": 0.06}, "moves_for_a_longest_of_1": {"O#1": "0.57 0.57 -0.59", "Al#2": "0.08 0.16 -0.17", "Al#3": "0.16 0.16 -0.10", "Al#4": "0.17 0.07 -0.17", "As#6": "-0.05 -0.10 0.10", "As#7": "-0.11 -0.10 0.06", "As#8": "-0.11 -0.05 0.11"}, "direction_of_O#1's_move": "1° from a ⟨111⟩ direction", "isotopes_in_r²SCAN": [{"change": "¹⁸O in place of ¹⁶O at O#1", "wavenumber_cm⁻¹": 260, "shift_cm⁻¹": -8.7}]}, {"r²SCAN_wavenumber_cm⁻¹": 245, "degeneracy": 2, "split_in_this_cell_into_cm⁻¹": [246, 245], "lies": "in the gap between the host's phonon bands, from 217 to 329 cm⁻¹", "shares_of_its_kinetic_energy": {"Al#3": 0.15, "Al#4": 0.15, "Al#2": 0.15, "O#1": 0.12, "As#11": 0.05, "As#9": 0.05, "As#7": 0.02}, "isotopes_in_r²SCAN": [{"change": "¹⁸O in place of ¹⁶O at O#1", "wavenumber_cm⁻¹": 243, "shift_cm⁻¹": -1.9}]}], "light_atoms_in_r²SCAN": [{"atom": "O#1", "neighbours_Å": {"Al#2": 1.935, "Al#4": 1.936, "Al#3": 1.936}, "principal_axes": [{"axis": "0.81 -0.46 0.36", "force_constant_eV/Å²": 10.1, "own_wavenumber_cm⁻¹": 415, "quartiles_cm⁻¹": [390, 460, 460]}, {"axis": "0.06 0.68 0.73", "force_constant_eV/Å²": 10.1, "own_wavenumber_cm⁻¹": 414, "quartiles_cm⁻¹": [390, 460, 460]}, {"axis": "0.58 0.58 -0.58", "force_constant_eV/Å²": 5.59, "own_wavenumber_cm⁻¹": 308, "quartiles_cm⁻¹": [270, 270, 380]}]}], "bonds_by_method_with_64_sites_and_one_k_point_Å": {"mean from O#1 to Al#2, Al#4 and Al#3": {"r²SCAN": 1.936, "HSE06": 1.933, "PBEsol": 1.931, "RPBE": 1.944}}, "host_crystal": {"primitive_cell_Å": ["2.8394 -2.8394 0.0000", "-2.8394 0.0000 -2.8393", "2.8394 2.8394 0.0000"], "supercell_matrices": {"64 sites": [[-2, -4, -2], [-2, 0, 2], [-2, 0, -2]]}}, "run_times": ["r²SCAN relaxation, force constants and local modes, in VASP, in the small cell, on a 2×2×2 k-mesh (64 atoms): 5,042 s on 32 vCPUs (AMD EPYC).", "r²SCAN relaxation and displacements, in VASP, in the small cell (64 atoms): 545 s on 16 vCPUs (AMD EPYC).", "HSE06 relaxation and displacements, in VASP, in the small cell (64 atoms): 550 s on 32 vCPUs (AMD EPYC).", "PBEsol relaxation and displacements, in VASP, in the small cell (64 atoms): 188 s on 16 vCPUs (AMD EPYC).", "RPBE relaxation and displacements, in VASP, in the small cell (64 atoms): 182 s on 16 vCPUs (AMD EPYC).", "r²SCAN single point at another spin, in VASP, in the small cell (64 atoms): 145 s on 16 vCPUs (Intel Xeon)."]}